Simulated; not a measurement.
{"title": "Ordered monolayers of R–PO(OH)₂ (R = biphenyl-4-yl) on bare Cu₂O(111)", "method": "Plane-wave PAW DFT in VASP 6.6.1, at 0 K with no vibrations. rev-vdW-DF2 relaxed the structures, and r²SCAN+rVV10, optB88-vdW and BEEF-vdW are single points on those. The three vdW-DFs use VASP's recommended PAW datasets at 500 eV, and r²SCAN+rVV10 harder ones at 600 eV. The single points have real-space projectors, a dipole correction and on a metal a finer mesh of k-points than the relaxations. Smearing is Gaussian, of 0.15 eV on a metal and otherwise 0.03, and energies are extrapolated to none. At each density, rigid molecules with extended chains were packed from random starts, the learned potential PET-MAD-S with D3 relaxed and varied the best of those, and DFT relaxed the lowest few. The free molecule is the lowest of up to four conformers, with its chain extended. A second search on the potential began from the lowest arrangements of the heads and their protons that it had found with ethyl tails.", "known_errors": "This kind of calculation missed our marks against measured monolayers, each of which was compared at its measured density, or else at the one with the lowest energy per molecule. For 33 layers the change of work function was off by 0.5 to 0.6 eV (69 to 87%, by the functional), mostly too negative, which is about as poor as guessing one value. Only 8 of those were measured from a clean face, and there rev-vdW-DF2 was off by 0.4 eV (56%). The tilts of 22 were off by 23° (109%), mostly too large. The thicknesses of 13 were off by 18%, and the densities of 18 by 19%, both mostly too small. The energies are unchecked. A second, harder search of 55 random layers found a packing over 0.1 eV lower for 3 of them, by up to 0.3 eV (16%). It moved their changes of work function, which depend strongly on the packing, by about 0.14 eV (12%) on average, and by up to 1.6 eV. Finer k-points moved 16 layers' energies by at most 0.02 eV (0.3% on average). The layer is a perfect crystal with at most three molecules in its cell, on a flat face. So small a cell can space the heads unevenly, which overstates a layer's crowding. A real layer has disordered chains, domains and pinholes, and may rebuild the face, as thiolates do on Cu, Ag and Au by binding adatoms. The search started from the stated form of the head, with acidic protons free to move, so another form may be lower. No barrier to forming the layer, or to its falling apart, was calculated. The energies leave out the entropy that a gas loses on binding, and any solvent, so they don't by themselves say which density forms. ", "face": {"name": "bare Cu₂O(111)", "made": "The slab was cut from the bulk crystal, with 4 trilayers, of which the lowest 2 are held. Its back is bare and relaxed. It keeps the lattice constants of r²SCAN+rVV10, and was relaxed again in each layer's own cell.", "reference": "In some cells the clean face takes another form, which in rev-vdW-DF2 lowers its energy by 0.13 eV per nm², and changes its work function by -0.13 eV. The energies and changes of work function all count from that form, whose gain per area and vacuum level are from runs in one such cell.", "caveat": "This is the stoichiometric face, whose singly bonded Cu have sunk sideways, 1.6 Å from their sites, and move easily. A face without them may be more stable, and wasn't tried."}, "molecule": {"formula": "C₁₂H₁₁O₃P", "smiles": "OP(=O)(O)c1ccc(cc1)c1ccccc1", "R": "biphenyl-4-yl"}, "equation": "R–PO(OH)₂ → RPO₃H* + H*", "notation": "* marks what is on the face, and a negative energy is downhill from the clean face and the gas. The H* is on one of the face's anions. A tilt is from the face's normal, and the thickness runs from the clean face's highest atom to each molecule's highest, both other than H, and is averaged over the cell's molecules. The change of work function is that of the vacuum level over the face, against that under the slab. It leaves out band bending.", "layers": [{"molecules_per_nm²": 4.84, "area_per_molecule_Å²": 20.7, "molecules_in_the_cell": 3, "k_points": "2×3", "energy_of_the_equation_per_molecule_eV": {"rev-vdW-DF2": -2.55, "r²SCAN+rVV10": -2.82, "optB88-vdW": -2.97, "BEEF-vdW": -1.81}, "energy_per_area_in_rev-vdW-DF2_eV_per_nm²": -12.3, "change_of_work_function_eV": {"rev-vdW-DF2": -1.49, "r²SCAN+rVV10": -1.51, "optB88-vdW": -1.49, "BEEF-vdW": -1.35}, "tilt_of_each_tail_degrees": [15, 14, 17], "thickness_Å": 11.1, "each_molecule's_bonds_to_the_face_Å": ["O–Cu 1.91", "O–Cu 1.87", "none"], "packings_relaxed_with_the_potential": 480, "DFT's_other_packings_above_it_eV_per_molecule": [0.04, 0.05], "notes_on_the_results": {"doubts": ["Not every molecule has a bond to the face, going by distances.", "Protons moved as it relaxed. In each cell the molecules have given 2 to the face, where by the equation they give 3. The values are of the relaxed structure.", "One of the face's Cu has moved by 1.0 Å under the layer, and the values include that change of the face."]}}, {"molecules_per_nm²": 3.23, "area_per_molecule_Å²": 31.0, "molecules_in_the_cell": 1, "k_points": "3×3", "energy_of_the_equation_per_molecule_eV": {"rev-vdW-DF2": -2.8, "r²SCAN+rVV10": -3.02, "optB88-vdW": -3.21, "BEEF-vdW": -2.48}, "energy_per_area_in_rev-vdW-DF2_eV_per_nm²": -9.0, "change_of_work_function_eV": {"rev-vdW-DF2": -0.79, "r²SCAN+rVV10": -0.79, "optB88-vdW": -0.79, "BEEF-vdW": -0.67}, "tilt_of_each_tail_degrees": [44], "thickness_Å": 8.9, "each_molecule's_bonds_to_the_face_Å": ["O–Cu 1.85"], "packings_relaxed_with_the_potential": 238, "DFT's_other_packings_above_it_eV_per_molecule": [0.06, 0.19], "notes_on_the_results": {"doubts": ["One of the face's Cu has moved by 1.5 Å under the layer, and the values include that change of the face."]}}], "between_the_densities": {"molecules_per_nm²_with_the_lowest_energy_per_molecule": {"rev-vdW-DF2": 3.23, "r²SCAN+rVV10": 3.23, "optB88-vdW": 3.23, "BEEF-vdW": 3.23}, "one_density_is_within_0.05_eV_of_the_lowest_in_every_method": true, "energy_of_each_added_molecule_eV": {"from 3.23 to 4.84 per nm²": {"rev-vdW-DF2": -2.0, "r²SCAN+rVV10": -2.4, "optB88-vdW": -2.5, "BEEF-vdW": -0.4}}, "note": "An added molecule's energy is a small difference between two layers, which magnifies their errors several times."}, "structure_of_one_layer": {"molecules_per_nm²": 3.23, "cell_Å": [[2.991, -5.181, 0.0], [2.991, 5.181, 0.0], [0.0, 0.0, 42.0]], "atoms_Å": ["O 3.50 1.74 1.00 held", "Cu 0.98 -0.50 2.22 held", "Cu 2.12 2.66 1.72 held", "Cu 1.95 -2.58 1.63 held", "Cu 3.38 0.08 1.69 held", "O 3.50 -1.71 2.11 held", "O 2.84 -4.79 3.47 held", "Cu 3.04 -1.50 3.91 held", "Cu 4.33 1.22 4.16 held", "Cu 1.33 1.23 4.21 held", "Cu 2.77 3.87 4.25 held", "O 2.84 2.11 4.84 held", "O 2.77 -1.35 5.79", "Cu 2.82 2.11 6.67", "Cu 1.29 -0.48 6.54", "Cu 4.26 -0.49 6.55", "Cu 2.78 -3.06 6.56", "O 5.77 0.38 7.26", "O 2.77 2.13 8.51", "Cu 2.71 5.54 9.12", "Cu 4.21 -2.17 8.96", "Cu 4.28 3.00 9.11", "Cu 2.75 0.34 8.95", "O 2.78 -1.33 9.81", "O 2.66 5.69 10.97", "P 2.03 4.97 12.16", "O 0.60 4.47 12.04", "O 2.93 3.67 12.52", "C 2.14 6.10 13.55", "C 1.06 6.26 14.42", "C 1.12 7.20 15.45", "C 2.26 7.99 15.64", "C 3.36 7.79 14.78", "C 3.30 6.87 13.74", "C 2.30 9.04 16.68", "C 3.44 9.24 17.48", "C 3.46 10.23 18.46", "C 2.34 11.05 18.65", "C 1.20 10.87 17.86", "C 1.18 9.87 16.89", "H 3.89 3.84 12.51", "H 0.15 5.66 14.28", "H 0.27 7.31 16.13", "H 4.26 8.41 14.89", "H 4.14 6.79 13.05", "H 4.31 8.60 17.34", "H 4.35 10.37 19.07", "H 2.36 11.83 19.42", "H 0.33 11.52 17.99", "H 0.30 9.76 16.25", "H 3.07 -1.13 10.83"]}, "run_times": ["rev-vdW-DF2 relaxation of a molecule in VASP, with the learned potential PET-MAD-S choosing the steps, 3 runs (27 atoms): 525 to 1,001 s each on 32 vCPUs (AMD EPYC).", "single points of a molecule in VASP, in rev-vdW-DF2, optB88-vdW, BEEF-vdW (27 atoms): 571 s on 32 vCPUs (AMD EPYC).", "single points of a molecule in VASP, in r²SCAN+rVV10 (27 atoms): 366 s on 32 vCPUs (AMD EPYC).", "search over packings with the learned potential PET-MAD-S and D3, 10 runs (87 to 129 atoms): 1,126 to 2,077 s each on 32 vCPUs (AMD EPYC, Intel Xeon).", "rev-vdW-DF2 relaxation in VASP, with the learned potential PET-MAD-S choosing the steps, 6 runs (51 to 129 atoms): 395 to 1,998 s each on 32 vCPUs (AMD EPYC, Intel Xeon).", "rev-vdW-DF2 relaxation in VASP, with the learned potential PET-MAD-S choosing the steps, 4 runs (24 to 48 atoms): 1,128 to 2,961 s each on 16 vCPUs (AMD EPYC, Intel Xeon).", "single points in VASP, in rev-vdW-DF2, optB88-vdW, BEEF-vdW, 2 runs (51 to 129 atoms): 458 to 1,779 s each on 32 vCPUs (AMD EPYC).", "single points in VASP, in r²SCAN+rVV10, 4 runs (24 to 129 atoms): 332 to 2,153 s each on 32 vCPUs (AMD EPYC).", "single points in VASP, in rev-vdW-DF2, with spin, 2 runs (51 to 129 atoms): 395 to 1,272 s each on 32 vCPUs (AMD EPYC, Intel Xeon).", "single points in VASP, in rev-vdW-DF2, optB88-vdW, BEEF-vdW, 2 runs (24 to 48 atoms): 1,032 to 1,399 s each on 16 vCPUs (AMD EPYC).", "search over packings with the learned potential PET-MAD-S and D3, 10 runs (37 to 51 atoms): 210 to 425 s each on 16 vCPUs (AMD EPYC)."]}